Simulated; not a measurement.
{"series": "Grain boundaries in TiN (rock salt): symmetric tilt about [1-10]", "what_changes": "the tilt angle, which is 0° on (001)", "about": "These values are gathered from the members' own records, and the series may have further members that aren't given here. A pair of members is compared in the methods that have both. The methods disagree on it if two put it in opposite orders, each by more than any stated margin, and it's otherwise too close to tell if one is within that margin. Signs are counted likewise. A percentage is null where the mean size is within the margin. Agreement between methods doesn't show that they're right.", "quantities": [{"quantity": "the boundary's energy, in J/m²", "methods_and_checks": [{"for": ["17.9°, Σ83 (119)[1-10] symmetric tilt boundary", "22.8°, Σ51 (117)[1-10] symmetric tilt boundary", "26.5°, Σ19 (116)[1-10] symmetric tilt boundary", "31.6°, Σ27 (115)[1-10] symmetric tilt boundary", "38.9°, Σ9 (114)[1-10] symmetric tilt boundary", "50.5°, Σ11 (113)[1-10] symmetric tilt boundary", "62.4°, Σ67 (337)[1-10] symmetric tilt boundary", "70.5°, Σ3 (112)[1-10] symmetric tilt boundary", "80.6°, Σ43 (335)[1-10] symmetric tilt boundary", "86.6°, Σ17 (223)[1-10] symmetric tilt boundary", "90.6°, Σ99 (557)[1-10] symmetric tilt boundary", "93.4°, Σ17 (334)[1-10] symmetric tilt boundary", "109.5°, Σ3 (111)[1-10] symmetric tilt boundary", "159.9°, Σ33 (441)[1-10] symmetric tilt boundary", "163.9°, Σ51 (551)[1-10] symmetric tilt boundary"], "about": "DFT at 0 K in the DFT code, on the lowest form that a search with potentials found, but for any that was set aside. r²SCAN relaxed it, and PBEsol and RPBE are single points, scaled to their own bulk volumes. The boundary has the crystal's own composition. The parted faces keep the boundary's repeat, or a small multiple of it, with no larger reconstruction, and may keep part of the boundary. A larger repeat or a further search may find a weaker cut. Our energies of conducting compounds' boundaries have no lab check, as we found no usable measurement."}, {"for": ["59.0°, Σ33 (225)[1-10] symmetric tilt boundary", "129.5°, Σ11 (332)[1-10] symmetric tilt boundary", "134.0°, Σ59 (553)[1-10] symmetric tilt boundary", "141.1°, Σ9 (221)[1-10] symmetric tilt boundary", "153.5°, Σ19 (331)[1-10] symmetric tilt boundary", "168.5°, Σ99 (771)[1-10] symmetric tilt boundary"], "about": "DFT at 0 K in the DFT code, on the lowest form that a search with potentials found, but for any that was set aside. r²SCAN relaxed it, and PBEsol and RPBE are single points, scaled to their own bulk volumes. The boundary has the crystal's own composition. The parted faces keep the boundary's repeat, with no larger reconstruction, and may keep part of the boundary. A larger repeat or a further search may find a weaker cut. Our energies of conducting compounds' boundaries have no lab check, as we found no usable measurement."}], "members": [{"member": "17.9°, Σ83 (119)[1-10] symmetric tilt boundary", "r²SCAN": 2.256, "PBEsol": 2.362, "RPBE": 1.794}, {"member": "22.8°, Σ51 (117)[1-10] symmetric tilt boundary", "r²SCAN": 2.409, "PBEsol": 2.537, "RPBE": 1.902}, {"member": "26.5°, Σ19 (116)[1-10] symmetric tilt boundary", "r²SCAN": 2.495, "PBEsol": 2.638, "RPBE": 1.964}, {"member": "31.6°, Σ27 (115)[1-10] symmetric tilt boundary", "r²SCAN": 2.491, "PBEsol": 2.642, "RPBE": 1.95}, {"member": "38.9°, Σ9 (114)[1-10] symmetric tilt boundary", "r²SCAN": 2.567, "PBEsol": 2.729, "RPBE": 2.025}, {"member": "50.5°, Σ11 (113)[1-10] symmetric tilt boundary", "r²SCAN": 2.696, "PBEsol": 2.869, "RPBE": 2.146}, {"member": "59.0°, Σ33 (225)[1-10] symmetric tilt boundary", "r²SCAN": 2.782, "PBEsol": 2.926, "RPBE": 2.392}, {"member": "62.4°, Σ67 (337)[1-10] symmetric tilt boundary", "r²SCAN": 2.689, "PBEsol": 2.803, "RPBE": 2.287}, {"member": "70.5°, Σ3 (112)[1-10] symmetric tilt boundary", "r²SCAN": 2.389, "PBEsol": 2.46, "RPBE": 2.096}, {"member": "80.6°, Σ43 (335)[1-10] symmetric tilt boundary", "r²SCAN": 2.582, "PBEsol": 2.634, "RPBE": 2.268}, {"member": "86.6°, Σ17 (223)[1-10] symmetric tilt boundary", "r²SCAN": 2.433, "PBEsol": 2.487, "RPBE": 2.125}, {"member": "90.6°, Σ99 (557)[1-10] symmetric tilt boundary", "r²SCAN": 2.397, "PBEsol": 2.44, "RPBE": 2.1}, {"member": "93.4°, Σ17 (334)[1-10] symmetric tilt boundary", "r²SCAN": 2.291, "PBEsol": 2.331, "RPBE": 2.006}, {"member": "109.5°, Σ3 (111)[1-10] symmetric tilt boundary", "note": "On average its cut runs about 3 Å to one side of the boundary's plane, so one face may keep most or all of the boundary.", "r²SCAN": 0.437, "PBEsol": 0.398, "RPBE": 0.389}, {"member": "129.5°, Σ11 (332)[1-10] symmetric tilt boundary", "r²SCAN": 2.305, "PBEsol": 2.376, "RPBE": 1.964}, {"member": "134.0°, Σ59 (553)[1-10] symmetric tilt boundary", "r²SCAN": 2.478, "PBEsol": 2.539, "RPBE": 2.094}, {"member": "141.1°, Σ9 (221)[1-10] symmetric tilt boundary", "r²SCAN": 2.4, "PBEsol": 2.474, "RPBE": 1.982}, {"member": "153.5°, Σ19 (331)[1-10] symmetric tilt boundary", "r²SCAN": 2.339, "PBEsol": 2.397, "RPBE": 1.956}, {"member": "159.9°, Σ33 (441)[1-10] symmetric tilt boundary", "r²SCAN": 2.322, "PBEsol": 2.386, "RPBE": 1.996}, {"member": "163.9°, Σ51 (551)[1-10] symmetric tilt boundary", "r²SCAN": 2.156, "PBEsol": 2.19, "RPBE": 1.855}, {"member": "168.5°, Σ99 (771)[1-10] symmetric tilt boundary", "note": "Few or none of the search's random starts led straight to this form, so a lower one may well exist.", "r²SCAN": 1.861, "PBEsol": 1.902, "RPBE": 1.583}], "agreement": {"margin": 0.02, "all methods": {"on_each_member's_sign": {"agree": 21, "disagree": 0}, "on_each_pair's_order": {"agree": 152, "disagree": 35, "too_close_to_tell": 23}}, "PBEsol against r²SCAN": {"on_each_member's_sign": {"agree": 21, "disagree": 0}, "on_each_pair's_order": {"agree": 189, "disagree": 2, "too_close_to_tell": 19}, "mean_difference": 0.0831, "mean_absolute_difference_as_percent_of_the_mean_size": 3.7, "mean_absolute_difference_in_changes_between_members_as_percent_of_their_mean_size": 15.2}, "RPBE against r²SCAN": {"on_each_member's_sign": {"agree": 21, "disagree": 0}, "on_each_pair's_order": {"agree": 159, "disagree": 24, "too_close_to_tell": 27}, "mean_difference": -0.376, "mean_absolute_difference_as_percent_of_the_mean_size": 16.2, "mean_absolute_difference_in_changes_between_members_as_percent_of_their_mean_size": 34.0}}}, {"quantity": "the work of separation, in J/m²", "methods_and_checks": [{"for": ["17.9°, Σ83 (119)[1-10] symmetric tilt boundary", "22.8°, Σ51 (117)[1-10] symmetric tilt boundary", "26.5°, Σ19 (116)[1-10] symmetric tilt boundary", "31.6°, Σ27 (115)[1-10] symmetric tilt boundary", "38.9°, Σ9 (114)[1-10] symmetric tilt boundary", "50.5°, Σ11 (113)[1-10] symmetric tilt boundary", "62.4°, Σ67 (337)[1-10] symmetric tilt boundary", "70.5°, Σ3 (112)[1-10] symmetric tilt boundary", "80.6°, Σ43 (335)[1-10] symmetric tilt boundary", "86.6°, Σ17 (223)[1-10] symmetric tilt boundary", "90.6°, Σ99 (557)[1-10] symmetric tilt boundary", "93.4°, Σ17 (334)[1-10] symmetric tilt boundary", "109.5°, Σ3 (111)[1-10] symmetric tilt boundary", "159.9°, Σ33 (441)[1-10] symmetric tilt boundary", "163.9°, Σ51 (551)[1-10] symmetric tilt boundary"], "about": "DFT at 0 K in the DFT code, on the lowest form that a search with potentials found, but for any that was set aside. r²SCAN relaxed it, and PBEsol and RPBE are single points, scaled to their own bulk volumes. The boundary has the crystal's own composition. The parted faces keep the boundary's repeat, or a small multiple of it, with no larger reconstruction, and may keep part of the boundary. A larger repeat or a further search may find a weaker cut. Our energies of conducting compounds' boundaries have no lab check, as we found no usable measurement."}, {"for": ["59.0°, Σ33 (225)[1-10] symmetric tilt boundary", "129.5°, Σ11 (332)[1-10] symmetric tilt boundary", "134.0°, Σ59 (553)[1-10] symmetric tilt boundary", "141.1°, Σ9 (221)[1-10] symmetric tilt boundary", "153.5°, Σ19 (331)[1-10] symmetric tilt boundary", "168.5°, Σ99 (771)[1-10] symmetric tilt boundary"], "about": "DFT at 0 K in the DFT code, on the lowest form that a search with potentials found, but for any that was set aside. r²SCAN relaxed it, and PBEsol and RPBE are single points, scaled to their own bulk volumes. The boundary has the crystal's own composition. The parted faces keep the boundary's repeat, with no larger reconstruction, and may keep part of the boundary. A larger repeat or a further search may find a weaker cut. Our energies of conducting compounds' boundaries have no lab check, as we found no usable measurement."}], "members": [{"member": "17.9°, Σ83 (119)[1-10] symmetric tilt boundary", "r²SCAN": 1.42, "PBEsol": 1.42, "RPBE": 0.85}, {"member": "22.8°, Σ51 (117)[1-10] symmetric tilt boundary", "r²SCAN": 1.44, "PBEsol": 1.42, "RPBE": 0.9}, {"member": "26.5°, Σ19 (116)[1-10] symmetric tilt boundary", "r²SCAN": 1.53, "PBEsol": 1.52, "RPBE": 1.01}, {"member": "31.6°, Σ27 (115)[1-10] symmetric tilt boundary", "r²SCAN": 1.66, "PBEsol": 1.64, "RPBE": 1.13}, {"member": "38.9°, Σ9 (114)[1-10] symmetric tilt boundary", "r²SCAN": 1.87, "PBEsol": 1.87, "RPBE": 1.32}, {"member": "50.5°, Σ11 (113)[1-10] symmetric tilt boundary", "r²SCAN": 2.17, "PBEsol": 2.19, "RPBE": 1.59}, {"member": "59.0°, Σ33 (225)[1-10] symmetric tilt boundary", "r²SCAN": 2.68, "PBEsol": 2.88, "RPBE": 1.96}, {"member": "62.4°, Σ67 (337)[1-10] symmetric tilt boundary", "r²SCAN": 2.66, "PBEsol": 2.85, "RPBE": 1.93}, {"member": "70.5°, Σ3 (112)[1-10] symmetric tilt boundary", "r²SCAN": 3.14, "PBEsol": 3.34, "RPBE": 2.26}, {"member": "80.6°, Σ43 (335)[1-10] symmetric tilt boundary", "r²SCAN": 3.19, "PBEsol": 3.36, "RPBE": 2.26}, {"member": "86.6°, Σ17 (223)[1-10] symmetric tilt boundary", "r²SCAN": 3.46, "PBEsol": 3.67, "RPBE": 2.53}, {"member": "90.6°, Σ99 (557)[1-10] symmetric tilt boundary", "r²SCAN": 3.52, "PBEsol": 3.7, "RPBE": 2.49}, {"member": "93.4°, Σ17 (334)[1-10] symmetric tilt boundary", "r²SCAN": 3.7, "PBEsol": 3.87, "RPBE": 2.64}, {"member": "109.5°, Σ3 (111)[1-10] symmetric tilt boundary", "note": "On average its cut runs about 3 Å to one side of the boundary's plane, so one face may keep most or all of the boundary.", "r²SCAN": 5.65, "PBEsol": 5.89, "RPBE": 4.4}, {"member": "129.5°, Σ11 (332)[1-10] symmetric tilt boundary", "r²SCAN": 3.48, "PBEsol": 3.74, "RPBE": 2.62}, {"member": "134.0°, Σ59 (553)[1-10] symmetric tilt boundary", "r²SCAN": 3.08, "PBEsol": 3.22, "RPBE": 2.19}, {"member": "141.1°, Σ9 (221)[1-10] symmetric tilt boundary", "r²SCAN": 2.82, "PBEsol": 2.95, "RPBE": 1.96}, {"member": "153.5°, Σ19 (331)[1-10] symmetric tilt boundary", "r²SCAN": 2.83, "PBEsol": 3.06, "RPBE": 2.03}, {"member": "159.9°, Σ33 (441)[1-10] symmetric tilt boundary", "r²SCAN": 2.71, "PBEsol": 2.85, "RPBE": 1.84}, {"member": "163.9°, Σ51 (551)[1-10] symmetric tilt boundary", "r²SCAN": 2.57, "PBEsol": 2.69, "RPBE": 1.58}, {"member": "168.5°, Σ99 (771)[1-10] symmetric tilt boundary", "note": "Few or none of the search's random starts led straight to this form, so a lower one may well exist.", "r²SCAN": 2.99, "PBEsol": 3.1, "RPBE": 2.06}], "agreement": {"margin": 0.04, "all methods": {"on_each_member's_sign": {"agree": 21, "disagree": 0}, "on_each_pair's_order": {"agree": 196, "disagree": 1, "too_close_to_tell": 13}}, "PBEsol against r²SCAN": {"on_each_member's_sign": {"agree": 21, "disagree": 0}, "on_each_pair's_order": {"agree": 200, "disagree": 0, "too_close_to_tell": 10}, "mean_difference": 0.127, "mean_absolute_difference_as_percent_of_the_mean_size": 4.7, "mean_absolute_difference_in_changes_between_members_as_percent_of_their_mean_size": 10.2}, "RPBE against r²SCAN": {"on_each_member's_sign": {"agree": 21, "disagree": 0}, "on_each_pair's_order": {"agree": 196, "disagree": 1, "too_close_to_tell": 13}, "mean_difference": -0.81, "mean_absolute_difference_as_percent_of_the_mean_size": 29.1, "mean_absolute_difference_in_changes_between_members_as_percent_of_their_mean_size": 22.2}}}, {"quantity": "the excess volume, in Å³/Å²", "methods_and_checks": [{"for": ["17.9°, Σ83 (119)[1-10] symmetric tilt boundary", "22.8°, Σ51 (117)[1-10] symmetric tilt boundary", "26.5°, Σ19 (116)[1-10] symmetric tilt boundary", "31.6°, Σ27 (115)[1-10] symmetric tilt boundary", "38.9°, Σ9 (114)[1-10] symmetric tilt boundary", "50.5°, Σ11 (113)[1-10] symmetric tilt boundary", "62.4°, Σ67 (337)[1-10] symmetric tilt boundary", "70.5°, Σ3 (112)[1-10] symmetric tilt boundary", "80.6°, Σ43 (335)[1-10] symmetric tilt boundary", "86.6°, Σ17 (223)[1-10] symmetric tilt boundary", "90.6°, Σ99 (557)[1-10] symmetric tilt boundary", "93.4°, Σ17 (334)[1-10] symmetric tilt boundary", "109.5°, Σ3 (111)[1-10] symmetric tilt boundary", "159.9°, Σ33 (441)[1-10] symmetric tilt boundary", "163.9°, Σ51 (551)[1-10] symmetric tilt boundary"], "about": "DFT at 0 K in the DFT code, on the lowest form that a search with potentials found, but for any that was set aside. r²SCAN relaxed it, and PBEsol and RPBE are single points, scaled to their own bulk volumes. The boundary has the crystal's own composition. The parted faces keep the boundary's repeat, or a small multiple of it, with no larger reconstruction, and may keep part of the boundary. A larger repeat or a further search may find a weaker cut. Our energies of conducting compounds' boundaries have no lab check, as we found no usable measurement."}, {"for": ["59.0°, Σ33 (225)[1-10] symmetric tilt boundary", "129.5°, Σ11 (332)[1-10] symmetric tilt boundary", "134.0°, Σ59 (553)[1-10] symmetric tilt boundary", "141.1°, Σ9 (221)[1-10] symmetric tilt boundary", "153.5°, Σ19 (331)[1-10] symmetric tilt boundary", "168.5°, Σ99 (771)[1-10] symmetric tilt boundary"], "about": "DFT at 0 K in the DFT code, on the lowest form that a search with potentials found, but for any that was set aside. r²SCAN relaxed it, and PBEsol and RPBE are single points, scaled to their own bulk volumes. The boundary has the crystal's own composition. The parted faces keep the boundary's repeat, with no larger reconstruction, and may keep part of the boundary. A larger repeat or a further search may find a weaker cut. Our energies of conducting compounds' boundaries have no lab check, as we found no usable measurement."}], "members": [{"member": "17.9°, Σ83 (119)[1-10] symmetric tilt boundary", "r²SCAN": 1.06}, {"member": "22.8°, Σ51 (117)[1-10] symmetric tilt boundary", "r²SCAN": 1.14}, {"member": "26.5°, Σ19 (116)[1-10] symmetric tilt boundary", "r²SCAN": 1.2}, {"member": "31.6°, Σ27 (115)[1-10] symmetric tilt boundary"}, {"member": "38.9°, Σ9 (114)[1-10] symmetric tilt boundary", "r²SCAN": 1.12}, {"member": "50.5°, Σ11 (113)[1-10] symmetric tilt boundary", "r²SCAN": 1.03}, {"member": "59.0°, Σ33 (225)[1-10] symmetric tilt boundary", "r²SCAN": 0.56}, {"member": "62.4°, Σ67 (337)[1-10] symmetric tilt boundary", "r²SCAN": 0.57}, {"member": "70.5°, Σ3 (112)[1-10] symmetric tilt boundary", "r²SCAN": 0.42}, {"member": "80.6°, Σ43 (335)[1-10] symmetric tilt boundary", "r²SCAN": 0.38}, {"member": "86.6°, Σ17 (223)[1-10] symmetric tilt boundary", "r²SCAN": 0.37}, {"member": "90.6°, Σ99 (557)[1-10] symmetric tilt boundary", "r²SCAN": 0.33}, {"member": "93.4°, Σ17 (334)[1-10] symmetric tilt boundary", "r²SCAN": 0.32}, {"member": "109.5°, Σ3 (111)[1-10] symmetric tilt boundary", "note": "On average its cut runs about 3 Å to one side of the boundary's plane, so one face may keep most or all of the boundary.", "r²SCAN": 0.09}, {"member": "129.5°, Σ11 (332)[1-10] symmetric tilt boundary", "r²SCAN": 0.46}, {"member": "134.0°, Σ59 (553)[1-10] symmetric tilt boundary", "r²SCAN": 0.52}, {"member": "141.1°, Σ9 (221)[1-10] symmetric tilt boundary", "r²SCAN": 0.6}, {"member": "153.5°, Σ19 (331)[1-10] symmetric tilt boundary", "r²SCAN": 0.51}, {"member": "159.9°, Σ33 (441)[1-10] symmetric tilt boundary", "r²SCAN": 0.43}, {"member": "163.9°, Σ51 (551)[1-10] symmetric tilt boundary", "r²SCAN": 0.34}, {"member": "168.5°, Σ99 (771)[1-10] symmetric tilt boundary", "note": "Few or none of the search's random starts led straight to this form, so a lower one may well exist.", "r²SCAN": 0.35}]}]}